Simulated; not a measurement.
{"series": "Ordered monolayers: R = octyl; bare RuAl(110); 3.99 molecules per nm²", "what_changes": "the head", "about": "These values are gathered from the members' own records, and the series may have further members that aren't given here. A pair of members is compared in the methods that have both. The methods disagree on it if two put it in opposite orders, each by more than any stated margin, and it's otherwise too close to tell if one is within that margin. Signs are counted likewise. A percentage is null where the mean size is within the margin. Agreement between methods doesn't show that they're right.", "quantities": [{"quantity": "the energy of the equation, per molecule, in eV", "methods_and_checks": ["Plane-wave PAW DFT in VASP 6.6.1, at 0 K with no vibrations. rev-vdW-DF2 relaxed the structures, and r²SCAN+rVV10, optB88-vdW and BEEF-vdW are single points on those. These calculations missed our marks against measured monolayers, as their changes of work function are off by 69 to 87%, mostly too negative, and their energies are unchecked. A second, harder search of 55 random layers found a packing over 0.1 eV lower for 3 of them, by up to 0.3 eV (16%). It moved their changes of work function, which depend strongly on the packing, by about 0.14 eV (12%) on average, and by up to 1.6 eV."], "members": [{"member": "R–COOH → RCOO* + ½ H₂", "rev-vdW-DF2": -1.95, "r²SCAN+rVV10": -1.97, "optB88-vdW": -2.32, "BEEF-vdW": -1.64}, {"member": "R–C≡CH → RCC* + ½ H₂", "rev-vdW-DF2": -2.87, "r²SCAN+rVV10": -3.07, "optB88-vdW": -2.97, "BEEF-vdW": -2.3}, {"member": "R–NH₂ → RNH₂*", "rev-vdW-DF2": -1.63, "r²SCAN+rVV10": -1.75, "optB88-vdW": -1.88, "BEEF-vdW": -1.09}, {"member": "R–OH → RO* + ½ H₂", "rev-vdW-DF2": -1.68, "r²SCAN+rVV10": -1.71, "optB88-vdW": -1.98, "BEEF-vdW": -1.32}, {"member": "R–PO(OH)₂ → RPO₃* + H₂", "note": "This layer is overcrowded: in rev-vdW-DF2 that of 3.19 per nm², at -3.15 eV a molecule, is lower even per area.", "rev-vdW-DF2": -2.41, "r²SCAN+rVV10": -2.43, "optB88-vdW": -2.83, "BEEF-vdW": -1.9}, {"member": "R–PO(OH)₂ → RPO₃H* + ½ H₂", "rev-vdW-DF2": -2.51, "r²SCAN+rVV10": -2.65, "optB88-vdW": -2.92, "BEEF-vdW": -1.88}, {"member": "R–SH → RS* + ½ H₂", "rev-vdW-DF2": -2.78, "r²SCAN+rVV10": -2.89, "optB88-vdW": -2.94, "BEEF-vdW": -2.29}, {"member": "R–SO₃H → RSO₃* + ½ H₂", "rev-vdW-DF2": -2.22, "r²SCAN+rVV10": -2.31, "optB88-vdW": -2.59, "BEEF-vdW": -1.88}], "agreement": {"margin": 0.1, "all methods": {"on_each_member's_sign": {"agree": 8, "disagree": 0}, "on_each_pair's_order": {"agree": 21, "disagree": 0, "too_close_to_tell": 7}}, "r²SCAN+rVV10 against rev-vdW-DF2": {"on_each_member's_sign": {"agree": 8, "disagree": 0}, "on_each_pair's_order": {"agree": 25, "disagree": 0, "too_close_to_tell": 3}, "mean_difference": -0.0913, "mean_absolute_difference_as_percent_of_the_mean_size": 4.0, "mean_absolute_difference_in_changes_between_members_as_percent_of_their_mean_size": 13.4}, "optB88-vdW against rev-vdW-DF2": {"on_each_member's_sign": {"agree": 8, "disagree": 0}, "on_each_pair's_order": {"agree": 23, "disagree": 0, "too_close_to_tell": 5}, "mean_difference": -0.297, "mean_absolute_difference_as_percent_of_the_mean_size": 13.2, "mean_absolute_difference_in_changes_between_members_as_percent_of_their_mean_size": 24.4}, "BEEF-vdW against rev-vdW-DF2": {"on_each_member's_sign": {"agree": 8, "disagree": 0}, "on_each_pair's_order": {"agree": 23, "disagree": 0, "too_close_to_tell": 5}, "mean_difference": 0.469, "mean_absolute_difference_as_percent_of_the_mean_size": 20.8, "mean_absolute_difference_in_changes_between_members_as_percent_of_their_mean_size": 24.6}}}, {"quantity": "the change of work function, in eV", "methods_and_checks": ["Plane-wave PAW DFT in VASP 6.6.1, at 0 K with no vibrations. rev-vdW-DF2 relaxed the structures, and r²SCAN+rVV10, optB88-vdW and BEEF-vdW are single points on those. These calculations missed our marks against measured monolayers, as their changes of work function are off by 69 to 87%, mostly too negative, and their energies are unchecked. A second, harder search of 55 random layers found a packing over 0.1 eV lower for 3 of them, by up to 0.3 eV (16%). It moved their changes of work function, which depend strongly on the packing, by about 0.14 eV (12%) on average, and by up to 1.6 eV."], "members": [{"member": "R–COOH → RCOO* + ½ H₂", "rev-vdW-DF2": -1.45, "r²SCAN+rVV10": -1.51, "optB88-vdW": -1.41, "BEEF-vdW": -1.34}, {"member": "R–C≡CH → RCC* + ½ H₂", "rev-vdW-DF2": -0.76, "r²SCAN+rVV10": -0.78, "optB88-vdW": -0.71, "BEEF-vdW": -0.65}, {"member": "R–NH₂ → RNH₂*", "rev-vdW-DF2": -2.61, "r²SCAN+rVV10": -2.67, "optB88-vdW": -2.6, "BEEF-vdW": -2.57}, {"member": "R–OH → RO* + ½ H₂", "rev-vdW-DF2": -1.92, "r²SCAN+rVV10": -2.0, "optB88-vdW": -1.91, "BEEF-vdW": -1.86}, {"member": "R–PO(OH)₂ → RPO₃* + H₂", "note": "This layer is overcrowded: in rev-vdW-DF2 that of 3.19 per nm², at -3.15 eV a molecule, is lower even per area.", "rev-vdW-DF2": -1.34, "r²SCAN+rVV10": -1.32, "optB88-vdW": -1.28, "BEEF-vdW": -1.17}, {"member": "R–PO(OH)₂ → RPO₃H* + ½ H₂", "rev-vdW-DF2": -1.06, "r²SCAN+rVV10": -1.06, "optB88-vdW": -1.02, "BEEF-vdW": -0.95}, {"member": "R–SH → RS* + ½ H₂", "rev-vdW-DF2": -1.25, "r²SCAN+rVV10": -1.26, "optB88-vdW": -1.2, "BEEF-vdW": -1.11}, {"member": "R–SO₃H → RSO₃* + ½ H₂", "rev-vdW-DF2": -0.67, "r²SCAN+rVV10": -0.59, "optB88-vdW": -0.6, "BEEF-vdW": -0.49}], "agreement": {"margin": 0.3, "all methods": {"on_each_member's_sign": {"agree": 8, "disagree": 0}, "on_each_pair's_order": {"agree": 21, "disagree": 0, "too_close_to_tell": 7}}, "r²SCAN+rVV10 against rev-vdW-DF2": {"on_each_member's_sign": {"agree": 8, "disagree": 0}, "on_each_pair's_order": {"agree": 21, "disagree": 0, "too_close_to_tell": 7}, "mean_difference": -0.0163, "mean_absolute_difference_as_percent_of_the_mean_size": 3.0, "mean_absolute_difference_in_changes_between_members_as_percent_of_their_mean_size": 8.3}, "optB88-vdW against rev-vdW-DF2": {"on_each_member's_sign": {"agree": 8, "disagree": 0}, "on_each_pair's_order": {"agree": 21, "disagree": 0, "too_close_to_tell": 7}, "mean_difference": 0.0413, "mean_absolute_difference_as_percent_of_the_mean_size": 3.0, "mean_absolute_difference_in_changes_between_members_as_percent_of_their_mean_size": 3.4}, "BEEF-vdW against rev-vdW-DF2": {"on_each_member's_sign": {"agree": 8, "disagree": 0}, "on_each_pair's_order": {"agree": 21, "disagree": 0, "too_close_to_tell": 7}, "mean_difference": 0.115, "mean_absolute_difference_as_percent_of_the_mean_size": 8.3, "mean_absolute_difference_in_changes_between_members_as_percent_of_their_mean_size": 7.8}}}]}